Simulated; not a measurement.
{"formula": "La3Rh7P2", "space_group": "Cmmm", "property": "plasma frequency and Fermi velocity", "method": {"name": "r²SCAN", "program": "The DFT code and BoltzTraP2 26.3.1", "known_error": "In our tests on 28 metals, its plasma frequencies missed the measured ones by 13% in the median and were mostly too high, most of all in the magnets Fe and FeSn, at 1.7 and 2.6 times the measured."}, "notes": ["BoltzTraP2 interpolated the bands from 179 irreducible k-points. The sums over the Fermi surface are at 300 K, without spin–orbit coupling. The plasma frequency is Drude's, unscreened. All electrons are taken to have one mean free path λ, which isn't calculated. Correlations that make electrons heavier are left out."], "structure": {"cell": {"a": 4.082, "b": 25.729, "c": 4.121}, "sites": [["La", "2a", 0, 0, 0], ["La", "4i", 0, 0.1799, 0], ["Rh", "2c", 0.5, 0, 0.5], ["Rh", "4i", 0, 0.414, 0], ["Rh", "4j", 0, 0.0855, 0.5], ["Rh", "4j", 0, 0.2825, 0.5], ["P", "4j", 0, 0.3723, 0.5]], "relaxed_in": "r²SCAN", "starting_structure": "a guess, made by putting other elements into another crystal's structure, and relaxing or resizing it with learned potentials"}, "values": {"plasma_frequency_eV": 3.21, "rms_fermi_velocity_1e5_m_per_s": 3.97, "resistivity_times_mean_free_path_1e-16_ohm_m2": 20.1, "lowest_plasma_frequency_eV": 2.76, "highest_plasma_frequency_eV": 3.83, "resistivity_times_mean_free_path_along_best_axis_1e-16_ohm_m2": 14.4, "resistivity_times_mean_free_path_along_worst_axis_1e-16_ohm_m2": 27.1}, "ground_state": {"method": "r²SCAN", "program": "dft", "energy_above_hull_meV_per_atom": 0, "magnetic_order": "none"}, "notes_on_the_results": {"notes": ["The plasma frequency is 3.83 eV along a, 2.95 along c and 2.76 along b, with a root mean square of 3.21. On their own k-mesh, these sums have 0.45 states per eV and atom at the Fermi level.", "The resistivity times λ is 14.4 × 10⁻¹⁶ Ω m² along a, 23.4 along c and 27.1 along b, with a harmonic mean of 20.1."]}, "run_times": {"this_property": ["r²SCAN single point with band energies, 3 runs (12 atoms, 200 k-points): from 11 s (bands at 96 k-points) to 23 s (bands at 320 k-points) on 16 vCPUs (AMD EPYC), summing to 49 s.", "BoltzTraP2, band interpolation and Boltzmann transport, 2 runs (12 atoms, 6 bands): 4 s (96 irreducible k-points) and 5 s (179 irreducible k-points) on 4 vCPUs (AMD EPYC).", "Together these used 14 vCPU-minutes."]}}